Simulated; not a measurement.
{"material": "SiO₂ on Si(001), model with a dimer", "what": "A dielectric film's permittivity, and the inverse capacitance of its ideal interface, calculated in r²SCAN+rVV10", "check_against_measurements": "Neither the interface capacitance nor the permittivity was checked against measurements on such a channel. On six capacitors the same method's interface capacitance failed its check, doing worse than guessing. So it is only this model interface's, and shouldn't be taken for a real device's.", "starting_cell": "The slab has 29 Å of Si(001), at r²SCAN's lattice constant (a = 5.444 Å), under 14 Å of SiO₂. The oxide is one small network of SiO₄ tetrahedra, of about 2.2 g/cm³ on average, which stands in for the glass but repeats with the cell. The middle of its widest cage is about 2.9 Å from the nearest atom. No bond dangles, and hydrogen closes both outer faces. The cell has four Si atoms that bond both to O and to the semiconductor. They lie in one plane, and of them two have one O neighbour and two have two O neighbours. One O atom bridges two of them. Two of them form a dimer. It is from 288 networks that were annealed by switching bonds under a model of springs. Of the denser ones with this bonding, the learned potential PET-MAD picked and annealed four of low energy, and r²SCAN's energies chose among those. A real interface has many local structures, and this is only one. It was relaxed in r²SCAN with its top free. Two dozen coolings of 3 ps with PET-MAD, which began at 700 to 1900 K, all returned to it. Those r²SCAN runs were in the DFT code. The runs that made it aren't among those below.", "relaxation": "r²SCAN+rVV10 in the DFT code relaxed that cell again, to 0.01 eV/Å, on r²SCAN's lattice, at which it leaves the channel in slight tension (about 0.6% in Ge), with no spin and with only its lowest 3 Å held. No atom moved more than 0.27 Å. It wasn't searched for unstable modes.", "warnings": ["The channel is only about 2 to 3 nm thick, so it is a quantum well and not a wafer's inversion layer. The inverse capacitance includes the carriers' depth in it, and so depends on its thickness, on their sign and density, and on whether the interface holds them. In many such cells they spread through the whole well.", "The k-mesh is too coarse to resolve the subbands away from Γ, or any other valleys, and there is no spin–orbit coupling. Neither effect was tested.", "So small a cell of a glass gives only rough values."], "definitions": "The permittivity is along the film's normal. For a film of thickness t, 1/C per area is t/(ε ε₀) plus this one interface's inverse capacitance, and a capacitor's other interface adds its own. t counts from an arbitrary plane between the two sides, at the height 36.77 Å in the structure below, and each Å by which that plane is moved into the film adds 11.29/ε m²/F. A negative value only means that the film acts thinner than t. The added oxide thickness is the same quantity in Å of SiO₂. The channel's quantum capacitance is left out, and is a further term in series, which can be far larger.", "with_relaxed_ions": {"method": "r²SCAN+rVV10, on 4×4 k-points with 0.026 eV of Fermi–Dirac smearing. A charged sheet over the film draws in 3×10¹² electrons per cm², and the values come from a straight line through the potential's change in the film. The ions relax in its field, at 0 K, with the film free along its normal and in shear but clamped in its plane. Constant forces cancel those that the first relaxation left.", "program": "The DFT code (PAW, 500 eV)", "known_error": "The inverse capacitance depends on the model by several m²/F. Two of CaF₂ on Si(111), with 20 and 30 Å of Si, differ by 3.2. Four of SiO₂ on Si(001), with different bonding, were nearly 5 apart in a trial, which missed our bar of 2.9. The permittivity's error is unknown here. In thicker, unstrained crystalline films on metals it was a median of 4% from measurements, but four of five above 30 were 18 to 110% too high.", "warnings": ["Some of these results are doubtful; see the notes after them."], "errors_from_the_lines_bend_and_any_leak_alone": {"permittivity": 0.09, "inverse_capacitance_m2_per_F": 0.5}, "static_permittivity": 3.75, "inverse_interface_capacitance_m2_per_F": 5.2, "added_oxide_thickness_A": 1.8, "notes_on_the_results": {"warnings": ["The gate stack's results may be inaccurate because the permittivity varies by 2.3% near the middle of the film. Use a thicker film of one material."]}}, "with_frozen_ions": {"method": "r²SCAN+rVV10, on 4×4 k-points with 0.026 eV of Fermi–Dirac smearing. A charged sheet over the film draws in 3×10¹² electrons per cm², and the values come from a straight line through the potential's change in the film. The ions are frozen.", "program": "The DFT code (PAW, 500 eV)", "known_error": "The inverse capacitance depends on the model by several m²/F. Two of CaF₂ on Si(111), with 20 and 30 Å of Si, differ by 3.2. Four of SiO₂ on Si(001), with different bonding, were nearly 5 apart in a trial, which missed our bar of 2.9. The permittivity's error is unknown here. In thicker, unstrained crystalline films on metals it was 5% too high on average.", "warnings": ["Some of these results are doubtful; see the notes after them."], "errors_from_the_lines_bend_and_any_leak_alone": {"permittivity": 0.03, "inverse_capacitance_m2_per_F": 0.6}, "electronic_permittivity": 2.09, "inverse_interface_capacitance_m2_per_F": 5.6, "added_oxide_thickness_A": 1.9, "notes_on_the_results": {"warnings": ["The gate stack's results may be inaccurate because the permittivity varies by 1.5% near the middle of the film. Use a thicker film of one material."]}}, "structure": {"about": "As relaxed above.", "cell_in_the_plane_A": [[7.699, 0.0], [0.0, 7.699]], "symbols": "Si Si Si Si Si Si Si Si Si Si Si Si Si Si Si Si Si Si Si Si Si Si Si Si Si Si Si Si Si Si Si Si Si Si Si Si Si Si Si Si Si Si Si Si Si Si Si Si Si Si Si Si Si Si Si Si Si Si Si Si Si Si Si Si Si Si Si Si Si Si Si Si Si Si Si Si Si Si Si Si Si Si Si Si Si Si Si Si H H H H H H H H Si Si Si Si Si Si Si Si Si Si Si Si Si Si Si Si Si Si Si H H H H O O O O O O O O O O O O O O O O O O O O O O O O O O O O O O O O O O O O O O O", "positions_A": "3.81 1.27 35.72; 3.90 6.51 35.79; 7.60 1.60 35.82; 0.08 6.17 36.02; 5.71 1.87 34.49; 5.84 5.81 34.66; 1.88 1.88 34.55; 1.96 5.85 34.62; 5.75 3.88 33.28; 5.82 7.65 33.14; 1.88 7.69 33.14; 1.93 3.88 33.30; 3.84 3.87 31.90; 3.85 7.67 31.84; 0.00 7.69 31.76; 0.00 3.87 31.93; 3.86 1.94 30.54; 3.83 5.76 30.49; 0.00 1.96 30.51; -0.01 5.73 30.48; 5.77 1.94 29.16; 5.76 5.75 29.14; 1.94 1.94 29.16; 1.92 5.75 29.13; 5.77 3.84 27.77; 5.77 0.00 27.81; 1.92 0.00 27.81; 1.93 3.84 27.77; 3.85 3.84 26.41; 3.85 0.00 26.45; 0.00 0.00 26.45; 0.00 3.84 26.43; 3.85 1.92 25.07; 3.85 5.78 25.08; 0.00 1.92 25.07; 0.00 5.78 25.08; 5.77 1.92 23.72; 5.78 5.78 23.72; 1.92 1.92 23.72; 1.92 5.78 23.72; 5.77 3.85 22.37; 5.77 7.70 22.36; 1.92 7.70 22.36; 1.92 3.85 22.37; 3.85 3.85 21.01; 3.85 7.70 21.00; 0.00 7.70 21.00; 0.00 3.85 21.01; 3.85 1.92 19.65; 3.85 5.77 19.65; 0.00 1.93 19.65; 0.00 5.77 19.65; 5.77 1.92 18.29; 5.77 5.77 18.29; 1.92 1.92 18.29; 1.92 5.77 18.29; 5.77 3.85 16.93; 5.77 7.70 16.94; 1.92 7.70 16.93; 1.92 3.85 16.93; 3.85 3.85 15.58; 3.85 7.70 15.58; 0.00 7.70 15.58; 0.00 3.85 15.58; 3.85 1.92 14.22; 3.85 5.77 14.22; 0.00 1.92 14.22; 0.00 5.77 14.22; 5.77 1.92 12.86; 5.77 5.77 12.86; 1.92 1.92 12.86; 1.92 5.77 12.86; 5.77 3.85 11.51; 5.77 7.70 11.51; 1.92 7.70 11.51; 1.92 3.85 11.51; 3.85 3.85 10.15; 3.85 7.70 10.15; 0.00 7.70 10.15; 0.00 3.85 10.15; 3.85 1.92 8.80; 3.85 5.77 8.80; 0.00 1.92 8.80; 0.00 5.77 8.80; 5.77 1.92 7.43; 5.77 5.77 7.43; 1.92 1.92 7.43; 1.92 5.77 7.43; 5.77 0.77 6.50; 5.77 3.08 6.50; 5.77 6.93 6.50; 5.77 4.62 6.50; 1.92 3.08 6.50; 1.92 0.77 6.50; 1.92 4.62 6.50; 1.92 6.93 6.50; 1.06 3.99 45.01; 5.42 2.13 50.41; 6.93 4.76 49.86; 6.07 6.08 40.80; 1.42 1.58 42.95; 0.89 3.13 47.82; 0.77 5.25 39.01; 4.46 4.95 42.89; 0.30 2.27 38.67; 6.47 1.38 41.17; 5.98 1.76 47.35; 2.55 6.72 44.26; 4.13 6.13 49.52; 3.20 1.56 38.64; 3.74 6.28 38.88; 2.67 3.36 50.20; 4.46 6.93 46.63; 5.62 4.21 45.54; 3.73 2.70 41.29; 1.67 3.52 51.26; 5.91 1.06 51.29; 3.84 7.09 50.59; 0.17 5.46 50.74; 5.71 5.76 49.51; 1.56 0.15 43.70; 2.26 5.81 39.28; 0.04 1.63 42.13; 5.27 5.60 46.25; 1.63 3.68 46.50; 5.32 3.01 46.58; 0.77 3.67 39.31; 6.36 3.44 50.62; 7.60 1.91 47.39; 3.76 6.37 43.22; 2.66 1.67 41.92; 7.16 4.15 45.08; 4.69 4.07 44.23; 5.26 2.33 41.64; 5.88 5.18 42.14; 3.57 2.73 39.68; 7.64 0.06 36.36; 3.88 0.18 39.10; 1.46 2.79 44.01; 6.87 1.64 39.62; 3.79 1.99 37.21; 3.97 5.91 37.32; 3.78 6.79 48.09; 3.44 4.16 41.92; 7.50 5.93 40.10; 7.68 4.32 48.48; 0.26 5.48 37.49; 3.23 4.81 49.74; 4.90 5.62 39.77; 1.98 2.64 48.91; 5.55 0.41 46.59; 3.24 7.24 45.62; 7.45 2.51 37.17; 3.88 2.47 50.79; 5.91 7.59 41.30; 1.70 5.37 44.50; 5.43 1.68 48.86; 1.60 1.31 38.59"}, "run_times": ["r²SCAN+rVV10 relaxation of the stack in the DFT code (158 atoms): 289 s on 32 vCPUs (AMD EPYC).", "r²SCAN+rVV10 gating of the stack with frozen ions in the DFT code (158 atoms): 593 s on 16 vCPUs (AMD EPYC).", "r²SCAN+rVV10 gating of the stack with relaxed ions in the DFT code (158 atoms): 1,662 s on 32 vCPUs (AMD EPYC)."]}